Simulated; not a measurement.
{"subject": "Diffusion of Ru along the Σ9 (221)[1-10] symmetric tilt boundary of Rh (fcc)", "series": ["Solutes and the host's own atoms diffusing along the Σ9 (221)[1-10] symmetric tilt boundary of Rh (fcc), in which the moving element changes", "Diffusion of Ru along grain boundaries of Rh (fcc), in which the boundary changes", "Diffusion of Ru along the Σ9 (221)[1-10] symmetric tilt boundary of metals, in which the host changes"], "method": "Plane-wave PAW r²SCAN, at a cutoff of 450 eV, with no spin–orbit coupling, zero-point energy, tunnelling or entropy. The periodic cell has 152 sites and one defect, 9.7 Å from its images. Its size is fixed, as are the atoms at its second boundary, 12.3 Å away. The perfect crystal's cell has 108 sites, and meshes that are about as dense. A learned potential proposed the defect's forms and the hops between them, some of several atoms at once, within about 4.5 Å of the boundary. An optimiser of ours then relaxed on r²SCAN's forces the forms that might be lowest, and the forms and saddles of the lowest routes, aiming at 0.03 eV/Å, on 4 k-points and with a Gaussian smearing of 0.25 eV. Those runs had no spin. It passed by those of the host's hops that the potential, corrected by the case's DFT results, put about 0.3 eV or more under their route's top. Hops in which atoms pass from site to site in a ring round the cell were left out. Each relaxed hop was traced from end to end, in steps that move no atom by more than about 1 Å, so a short one may have no points but its ends and its top. No frequencies were calculated. Each energy is a single point on 28 k-points, with a search for lower electronic states, extrapolated from a smearing of 0.15 eV. There the program solves a few k-points and interpolates to the rest, and the search's trials take a coarser mesh. The other methods are such single points on r²SCAN's deciding structures, on 28 k-points, scaled to their own volume of Rh: PBEsol (360 eV, lengths × 0.9943) and RPBE (360 eV, lengths × 1.0142). Lengths, charges and moments are r²SCAN's. A route is a chain of hops that carries Ru on without end, at least partly along the named direction, and its migration barrier is its highest point over that defect's lowest form. A guest and its vacancy or extra atom travel together, within about half the cell's width, so routes on which they part are left out. Each activation energy counts from the lowest state in its own cell, so where the boundary binds the mover it can have a higher one than the crystal and still carry more. An activation energy adds the cost of forming that defect from the lowest state of Ru in the same cell, with the host's atoms taken from or given to the perfect crystal.", "known_errors": "In random cases without a gap, a second search, twice as hard and on another potential, changed the easiest direction's value by 0.03 eV on average (2% of the mean value), and by over 0.1 eV in 4 of 32, and the other direction's by 0.02 eV on average (1% of the mean value), and by over 0.1 eV in 3 of 32. In tests, mostly of metals' grain boundaries, a new search in a cell of about twice the area changed the easiest direction's value by 0.15 eV on average (8% of the mean value), and by over 0.1 eV in 7 of 12, and the other direction's by 0.13 eV on average (6% of the mean value), and by over 0.1 eV in 3 of 11. One ordered boundary or interface at 0 K isn't a real one, which is more disordered and has many routes.", "lab_check": "This sort missed its lab check, of activation energies in metals. Differences between guests in one metal were off by 0.41 eV, or 148% of their measured size. Differences between metals' self-diffusion were off by 0.50 eV, or 54% of their measured size. Most guests' measurements are of the triple product, which includes segregation, and were compared with the route's top over the guest in the perfect crystal. The median of three of our higher-energy boundaries stood for a polycrystal. Each was taken in its easiest direction, though a real polycrystal needs the harder ones too.", "clean_boundary": {"method": "r²SCAN", "crystal": "fcc", "sigma": 9, "disorientation_deg": 38.94, "energy_J_m2": 1.179, "excess_volume_A": 0.27, "work_of_separation_J_m2": 3.84, "roomiest_hole_radius_A": 2.08, "roomiest_hole_radius_in_the_bulk_A": 1.9, "repeat_in_coincidence_cells": 1, "found_by": "A search of 1,850 trials on interatomic potentials, ranked by the learned PET-MAD, varied the grains' slide, the boundary's number of atoms and its repeat, at the crystal's composition. r²SCAN relaxed the lowest candidates, and this is the lowest of those that ended soundly, or the simplest that ties with it."}, "doubts": ["Some of these results are doubtful; see the notes after them."], "in_the_perfect_crystal": [{"defect": "Ru on a site", "searched": {"PET-MAD": {"starts": 5, "forms": 1}, "r²SCAN": {"forms": 1}}, "forms": [{"form": "A", "Ru": {"neighbours_A": {"Rh": [2.67, 2.67, 2.67, 2.67, 2.67, 2.67, 2.67, 2.67, 2.67, 2.67, 2.67, 2.67]}, "next_atom_beyond_those_A": 3.8, "Voronoi_volume_A3": 13.5, "from_the_nearest_Rh_site_A": 0.0, "Bader_charge_e": 0.25}, "over_the_lowest_form_eV": {"r²SCAN": 0.0}}], "lowest_form_over_the_lowest_state_of_Ru_here_eV": {"r²SCAN": 0.0, "PBEsol": 0.0, "RPBE": 0.0}}, {"defect": "Ru in place of Rh, with one Rh vacancy", "searched": {"PET-MAD": {"starts": 20, "forms": 5, "paths": 11}, "r²SCAN": {"forms": 5, "paths": 1}}, "forms": [{"form": "A", "Ru": {"neighbours_A": {"Rh": [2.66, 2.66, 2.66, 2.66, 2.67, 2.67, 2.68, 2.68, 2.68, 2.68, 2.69, 2.69]}, "next_atom_beyond_those_A": 3.79, "Voronoi_volume_A3": 13.6, "from_the_nearest_Rh_site_A": 0.02, "Bader_charge_e": 0.26}, "emptiest_Rh_site_before_it_was_emptied": {"neighbours_A": {"Rh": [2.69, 2.69, 2.69, 2.69, 2.69, 2.69, 2.69, 2.69, 2.69, 2.69, 2.69, 2.69]}, "next_atom_beyond_those_A": 3.8, "Voronoi_volume_A3": 13.7}, "nearest_atom_to_that_site_now_A": 2.64, "Ru_to_that_A": 5.35, "over_the_lowest_form_eV": {"r²SCAN": 0.0}}, {"form": "B", "Ru": {"neighbours_A": {"Rh": [2.66, 2.66, 2.66, 2.66, 2.67, 2.67, 2.67, 2.67, 2.69, 2.69, 2.69, 2.69]}, "next_atom_beyond_those_A": 3.8, "Voronoi_volume_A3": 13.5, "from_the_nearest_Rh_site_A": 0.02, "Bader_charge_e": 0.23}, "emptiest_Rh_site_before_it_was_emptied": {"neighbours_A": {"Rh": [2.69, 2.69, 2.69, 2.69, 2.69, 2.69, 2.69, 2.69, 2.69, 2.69, 2.69, 2.69]}, "next_atom_beyond_those_A": 3.8, "Voronoi_volume_A3": 13.7}, "nearest_atom_to_that_site_now_A": 2.64, "Ru_to_that_A": 3.78, "over_the_lowest_form_eV": {"r²SCAN": 0.02}}, {"form": "C", "Ru": {"neighbours_A": {"Rh": [2.67, 2.67, 2.67, 2.67, 2.67, 2.67, 2.67, 2.68, 2.68, 2.68, 2.69, 2.69]}, "next_atom_beyond_those_A": 3.8, "Voronoi_volume_A3": 13.5, "from_the_nearest_Rh_site_A": 0.0, "Bader_charge_e": 0.24}, "emptiest_Rh_site_before_it_was_emptied": {"neighbours_A": {"Rh": [2.69, 2.69, 2.69, 2.69, 2.69, 2.69, 2.69, 2.69, 2.69, 2.69, 2.69, 2.69]}, "next_atom_beyond_those_A": 3.8, "Voronoi_volume_A3": 13.7}, "nearest_atom_to_that_site_now_A": 2.64, "Ru_to_that_A": 4.65, "over_the_lowest_form_eV": {"r²SCAN": 0.05}}, {"form": "D", "Ru": {"neighbours_A": {"Rh": [2.63, 2.64, 2.64, 2.64, 2.66, 2.66, 2.66, 2.68, 2.68, 2.68, 2.68]}, "next_atom_beyond_those_A": 3.76, "Voronoi_volume_A3": 14.3, "from_the_nearest_Rh_site_A": 0.01, "Bader_charge_e": 0.25}, "emptiest_Rh_site_before_it_was_emptied": {"neighbours_A": {"Rh": [2.69, 2.69, 2.69, 2.69, 2.69, 2.69, 2.69, 2.69, 2.69, 2.69, 2.69, 2.69]}, "next_atom_beyond_those_A": 3.8, "Voronoi_volume_A3": 13.7}, "nearest_atom_to_that_site_now_A": 2.63, "Ru_to_that_A": 2.67, "over_the_lowest_form_eV": {"r²SCAN": 0.08}}], "lowest_form_over_the_lowest_state_of_Ru_here_eV": {"r²SCAN": 1.79, "PBEsol": 2.03, "RPBE": 1.68}, "main_hops": [{"hop": 1, "between_forms": ["D", "D"], "atoms_that_move_A": [["Ru", 2.66]], "Ru_at_the_top": {"neighbours_A": {"Rh": [2.44, 2.44, 2.44, 2.44, 2.88, 2.89, 2.9, 2.9]}, "next_atom_beyond_those_A": 3.53, "Voronoi_volume_A3": 17.0, "Bader_charge_e": 0.4, "moment_muB": 1.63}, "top_over_its_two_ends_eV": {"r²SCAN": [2.04, 2.04]}, "top_over_the_lowest_form_eV": {"r²SCAN": 2.12}}], "lowest_route_in_any_direction": {"hops_in_a_repeat": 4, "repeat_A": 2.69, "highest_hop": 1, "migration_barrier_eV": {"r²SCAN": 2.12, "PBEsol": 2.41, "RPBE": 2.08}}}, {"defect": "Ru as an interstitial, or on a site beside an interstitial Rh atom", "not_calculated": "The learned potential put this defect's forms, and any routes that it found, over 1 eV above another's."}], "at_the_boundary": [{"defect": "Ru on a site", "searched": {"PET-MAD": {"starts": 23, "forms": 7}, "r²SCAN": {"forms": 5}}, "forms": [{"form": "A", "Ru": {"height_A": 3.6, "neighbours_A": {"Rh": [2.65, 2.66, 2.66, 2.67, 2.67, 2.67, 2.67, 2.68, 2.68, 2.69, 2.7, 2.7]}, "next_atom_beyond_those_A": 3.77, "Voronoi_volume_A3": 13.5, "from_the_nearest_Rh_site_A": 0.01, "Bader_charge_e": 0.27}, "over_the_lowest_form_eV": {"r²SCAN": 0.0}}, {"form": "B", "Ru": {"height_A": 0.55, "neighbours_A": {"Rh": [2.46, 2.56, 2.56, 2.59, 2.62, 2.62, 2.64, 2.64, 2.69, 2.69]}, "next_atom_beyond_those_A": 3.67, "Voronoi_volume_A3": 13.7, "from_the_nearest_Rh_site_A": 0.01, "Bader_charge_e": 0.22}, "over_the_lowest_form_eV": {"r²SCAN": 0.04}}, {"form": "C", "Ru": {"height_A": 4.24, "neighbours_A": {"Rh": [2.65, 2.66, 2.66, 2.66, 2.67, 2.67, 2.67, 2.68, 2.68, 2.68, 2.68, 2.68]}, "next_atom_beyond_those_A": 3.79, "Voronoi_volume_A3": 13.5, "from_the_nearest_Rh_site_A": 0.01, "Bader_charge_e": 0.24}, "over_the_lowest_form_eV": {"r²SCAN": 0.05}}], "lowest_form_over_the_lowest_state_of_Ru_here_eV": {"r²SCAN": 0.0, "PBEsol": 0.0, "RPBE": 0.0}}, {"defect": "Ru in place of Rh, with one Rh vacancy", "searched": {"PET-MAD": {"starts": 176, "forms": 147, "paths": 170}, "r²SCAN": {"forms": 22, "paths": 9, "further_tops_looked_at": 1}}, "forms": [{"form": "A", "Ru": {"height_A": 0.53, "neighbours_A": {"Rh": [2.44, 2.54, 2.57, 2.58, 2.61, 2.61, 2.63, 2.64, 2.68, 2.69]}, "next_atom_beyond_those_A": 3.65, "Voronoi_volume_A3": 13.5, "from_the_nearest_Rh_site_A": 0.02, "Bader_charge_e": 0.21}, "emptiest_Rh_site_before_it_was_emptied": {"height_A": 1.1, "neighbours_A": {"Rh": [2.49, 2.6, 2.6, 2.67, 2.67, 2.69, 2.69, 2.69, 2.76, 2.76]}, "next_atom_beyond_those_A": 3.26, "Voronoi_volume_A3": 14.9}, "nearest_atom_to_that_site_now_A": 2.34, "Ru_to_that_A": 3.65, "over_the_lowest_form_eV": {"r²SCAN": 0.0}}, {"form": "B", "Ru": {"height_A": 0.54, "neighbours_A": {"Rh": [2.44, 2.56, 2.56, 2.56, 2.62, 2.62, 2.64, 2.64, 2.68, 2.68]}, "next_atom_beyond_those_A": 3.68, "Voronoi_volume_A3": 13.6, "from_the_nearest_Rh_site_A": 0.01, "Bader_charge_e": 0.22}, "emptiest_Rh_site_before_it_was_emptied": {"height_A": 1.1, "neighbours_A": {"Rh": [2.49, 2.6, 2.6, 2.67, 2.67, 2.69, 2.69, 2.69, 2.76, 2.76]}, "next_atom_beyond_those_A": 3.26, "Voronoi_volume_A3": 14.9}, "nearest_atom_to_that_site_now_A": 2.34, "Ru_to_that_A": 5.92, "over_the_lowest_form_eV": {"r²SCAN": 0.01}}, {"form": "C", "Ru": {"height_A": 3.58, "neighbours_A": {"Rh": [2.62, 2.64, 2.66, 2.66, 2.67, 2.68, 2.68, 2.69, 2.69, 2.69, 2.7, 2.76]}, "next_atom_beyond_those_A": 3.78, "Voronoi_volume_A3": 13.6, "from_the_nearest_Rh_site_A": 0.04, "Bader_charge_e": 0.26}, "emptiest_Rh_site_before_it_was_emptied": {"height_A": 0.55, "neighbours_A": {"Rh": [2.49, 2.6, 2.6, 2.62, 2.64, 2.64, 2.65, 2.65, 2.69, 2.69]}, "next_atom_beyond_those_A": 3.67, "Voronoi_volume_A3": 14.1}, "nearest_atom_to_that_site_now_A": 1.71, "Ru_to_that_A": 5.0, "host_atoms_well_off_their_sites": 1, "over_the_lowest_form_eV": {"r²SCAN": 0.07}}, {"form": "D", "Ru": {"height_A": 0.54, "neighbours_A": {"Rh": [2.5, 2.5, 2.51, 2.55, 2.58, 2.62, 2.63, 2.7, 2.79]}, "next_atom_beyond_those_A": 3.62, "Voronoi_volume_A3": 15.0, "from_the_nearest_Rh_site_A": 0.13, "Bader_charge_e": 0.23}, "emptiest_Rh_site_before_it_was_emptied": {"height_A": 1.1, "neighbours_A": {"Rh": [2.49, 2.6, 2.6, 2.67, 2.67, 2.69, 2.69, 2.69, 2.76, 2.76]}, "next_atom_beyond_those_A": 3.26, "Voronoi_volume_A3": 14.9}, "nearest_atom_to_that_site_now_A": 2.36, "Ru_to_that_A": 2.48, "over_the_lowest_form_eV": {"r²SCAN": 0.11}}, {"form": "E", "Ru": {"height_A": 1.07, "neighbours_A": {"Rh": [2.52, 2.57, 2.58, 2.62, 2.65, 2.68, 2.68, 2.68, 2.77, 2.78, 3.18]}, "next_atom_beyond_those_A": 3.67, "Voronoi_volume_A3": 14.7, "from_the_nearest_Rh_site_A": 0.05, "Bader_charge_e": 0.26}, "emptiest_Rh_site_before_it_was_emptied": {"height_A": 1.1, "neighbours_A": {"Rh": [2.49, 2.6, 2.6, 2.67, 2.67, 2.69, 2.69, 2.69, 2.76, 2.76]}, "next_atom_beyond_those_A": 3.26, "Voronoi_volume_A3": 14.9}, "nearest_atom_to_that_site_now_A": 2.36, "Ru_to_that_A": 4.81, "over_the_lowest_form_eV": {"r²SCAN": 0.12}}, {"form": "F", "Ru": {"height_A": 1.03, "neighbours_A": {"Rh": [2.5, 2.52, 2.6, 2.6, 2.64, 2.7, 2.72, 2.78, 2.81, 3.04]}, "next_atom_beyond_those_A": 3.67, "Voronoi_volume_A3": 15.4, "from_the_nearest_Rh_site_A": 0.11, "Bader_charge_e": 0.25}, "emptiest_Rh_site_before_it_was_emptied": {"height_A": 0.55, "neighbours_A": {"Rh": [2.49, 2.6, 2.6, 2.62, 2.64, 2.64, 2.65, 2.65, 2.69, 2.69]}, "next_atom_beyond_those_A": 3.67, "Voronoi_volume_A3": 14.1}, "nearest_atom_to_that_site_now_A": 1.72, "Ru_to_that_A": 2.51, "host_atoms_well_off_their_sites": 1, "over_the_lowest_form_eV": {"r²SCAN": 0.3}}, {"form": "G", "Ru": {"height_A": 0.2, "neighbours_A": {"Rh": [2.69, 2.69, 2.73, 2.78, 2.78, 2.79, 2.8, 2.8, 2.82]}, "next_atom_beyond_those_A": 3.23, "Voronoi_volume_A3": 17.4, "from_the_nearest_Rh_site_A": 0.93, "Bader_charge_e": 0.32, "moment_muB": 1.52}, "emptiest_Rh_site_before_it_was_emptied": {"height_A": 0.55, "neighbours_A": {"Rh": [2.49, 2.6, 2.6, 2.62, 2.64, 2.64, 2.65, 2.65, 2.69, 2.69]}, "next_atom_beyond_those_A": 3.67, "Voronoi_volume_A3": 14.1}, "nearest_atom_to_that_site_now_A": 1.78, "Ru_to_that_A": 1.78, "over_the_lowest_form_eV": {"r²SCAN": 0.37}}], "lowest_form_over_the_lowest_state_of_Ru_here_eV": {"r²SCAN": 1.44, "PBEsol": 1.62, "RPBE": 1.31}, "main_hops": [{"hop": 1, "between_forms": ["D", "F"], "atoms_that_move_A": [["Ru", 2.39], ["Rh", 0.87]], "Ru_at_the_top": {"height_A": 0.31, "neighbours_A": {"Rh": [2.37, 2.47, 2.53, 2.6, 2.62, 2.62]}, "next_atom_beyond_those_A": 3.01, "Voronoi_volume_A3": 16.0, "Bader_charge_e": 0.28, "moment_muB": 0.95}, "top_over_its_two_ends_eV": {"r²SCAN": [0.89, 0.7]}, "top_over_the_lowest_form_eV": {"r²SCAN": 1.01}}, {"hop": 2, "between_forms": ["E", "G"], "atoms_that_move_A": [["Rh", 2.42], ["Ru", 0.92]], "Ru_at_the_top": {"height_A": 0.18, "neighbours_A": {"Rh": [2.67, 2.68, 2.69, 2.73, 2.75, 2.76, 2.79, 2.81, 2.84, 2.84]}, "next_atom_beyond_those_A": 3.26, "Voronoi_volume_A3": 16.2, "Bader_charge_e": 0.29, "moment_muB": 1.12}, "top_over_its_two_ends_eV": {"r²SCAN": [0.89, 0.64]}, "top_over_the_lowest_form_eV": {"r²SCAN": 1.01}}], "lowest_route_along_[1-10]": {"hops_in_a_repeat": 14, "repeat_A": {"[1-10]": 2.69, "[11-4]": 0.0}, "highest_hop": 1, "migration_barrier_eV": {"r²SCAN": 1.01, "PBEsol": 1.01, "RPBE": 0.95}}, "lowest_route_along_[11-4]": {"hops_in_a_repeat": 20, "repeat_A": {"[1-10]": 2.69, "[11-4]": 8.06}, "highest_hop": 2, "migration_barrier_eV": {"r²SCAN": 1.01, "PBEsol": 1.01, "RPBE": 0.96}}}, {"defect": "Ru as an interstitial, or on a site beside an interstitial Rh atom", "searched": {"PET-MAD": {"starts": 144, "forms": 26, "paths": 495}, "r²SCAN": {"forms": 7, "paths": 5, "further_tops_looked_at": 6}}, "forms": [{"form": "A", "Ru": {"height_A": 0.34, "neighbours_A": {"Rh": [2.32, 2.33, 2.37, 2.44, 2.52, 2.52, 2.53, 2.53]}, "next_atom_beyond_those_A": 3.32, "Voronoi_volume_A3": 12.5, "from_the_nearest_Rh_site_A": 1.98, "Bader_charge_e": 0.28}, "over_the_lowest_form_eV": {"r²SCAN": 0.0}}, {"form": "B", "Ru": {"height_A": 1.36, "neighbours_A": {"Rh": [2.33, 2.49, 2.5, 2.51, 2.55, 2.58, 2.65, 2.65, 2.73]}, "next_atom_beyond_those_A": 3.13, "Voronoi_volume_A3": 13.4, "from_the_nearest_Rh_site_A": 0.37, "Bader_charge_e": 0.28}, "Rh_atom_farthest_off_a_site": {"height_A": 0.33, "neighbours_A": {"Ru": [2.33], "Rh": [2.36, 2.4, 2.44, 2.52, 2.54, 2.56, 2.57]}, "next_atom_beyond_those_A": 3.34, "Voronoi_volume_A3": 12.8, "from_the_nearest_Rh_site_A": 1.97}, "Ru_to_that_A": 2.33, "host_atoms_well_off_their_sites": 1, "over_the_lowest_form_eV": {"r²SCAN": 0.01}}, {"form": "C", "Ru": {"height_A": 1.23, "neighbours_A": {"Rh": [2.36, 2.55, 2.56, 2.56, 2.56, 2.64, 2.68, 2.68, 2.77, 2.77]}, "next_atom_beyond_those_A": 3.27, "Voronoi_volume_A3": 13.7, "from_the_nearest_Rh_site_A": 0.18, "Bader_charge_e": 0.26}, "Rh_atom_farthest_off_a_site": {"height_A": 0.33, "neighbours_A": {"Rh": [2.35, 2.35, 2.41, 2.46, 2.52, 2.52, 2.58, 2.58]}, "next_atom_beyond_those_A": 3.35, "Voronoi_volume_A3": 12.9, "from_the_nearest_Rh_site_A": 1.99}, "Ru_to_that_A": 3.96, "host_atoms_well_off_their_sites": 1, "over_the_lowest_form_eV": {"r²SCAN": 0.05}}, {"form": "D", "Ru": {"height_A": 0.55, "neighbours_A": {"Rh": [2.34, 2.43, 2.5, 2.5, 2.67, 2.67, 2.8, 2.82, 2.82]}, "next_atom_beyond_those_A": 3.21, "Voronoi_volume_A3": 14.2, "from_the_nearest_Rh_site_A": 0.38, "Bader_charge_e": 0.26}, "Rh_atom_farthest_off_a_site": {"height_A": 0.35, "neighbours_A": {"Rh": [2.36, 2.36, 2.4, 2.52, 2.53, 2.57, 2.57], "Ru": [2.43]}, "next_atom_beyond_those_A": 3.34, "Voronoi_volume_A3": 12.8, "from_the_nearest_Rh_site_A": 1.99}, "Ru_to_that_A": 2.43, "host_atoms_well_off_their_sites": 1, "over_the_lowest_form_eV": {"r²SCAN": 0.17}}], "lowest_form_over_the_lowest_state_of_Ru_here_eV": {"r²SCAN": 1.95, "PBEsol": 2.17, "RPBE": 1.79}, "main_hops": [{"hop": 1, "between_forms": ["B", "B"], "atoms_that_move_A": [["Ru", 2.24], ["Rh", 1.97], ["Rh", 1.97]], "Ru_at_the_top": {"height_A": 1.3, "neighbours_A": {"Rh": [2.38, 2.38, 2.41, 2.53, 2.67, 2.68, 2.72, 2.75, 2.8]}, "next_atom_beyond_those_A": 3.18, "Voronoi_volume_A3": 13.9, "Bader_charge_e": 0.27}, "top_over_its_two_ends_eV": {"r²SCAN": [0.95, 0.95]}, "top_over_the_lowest_form_eV": {"r²SCAN": 0.97}}, {"hop": 2, "between_forms": ["B", "B"], "atoms_that_move_A": [["Rh", 2.64]], "Rh_at_the_top": {"height_A": 0.86, "neighbours_A": {"Ru": [2.31], "Rh": [2.33, 2.41, 2.41, 2.48, 2.7, 2.7]}, "next_atom_beyond_those_A": 3.11, "Voronoi_volume_A3": 13.7, "Bader_charge_e": 0.01}, "top_over_its_two_ends_eV": {"r²SCAN": [0.99, 0.99]}, "top_over_the_lowest_form_eV": {"r²SCAN": 1.01}}, {"hop": 3, "between_forms": ["A", "one that isn't listed"], "atoms_that_move_A": [["Rh", 2.28], ["Ru", 2.11]], "Ru_at_the_top": {"height_A": 0.05, "neighbours_A": {"Rh": [2.32, 2.37, 2.39, 2.44, 2.45]}, "next_atom_beyond_those_A": 2.75, "Voronoi_volume_A3": 13.7, "Bader_charge_e": 0.26}, "top_over_the_lowest_form_eV": {"r²SCAN": 1.32}}, {"hop": 4, "between_forms": ["D", "one that isn't listed"], "atoms_that_move_A": [["Rh", 2.39], ["Rh", 2.27], ["Rh", 2.03]], "Rh_at_the_top": {"height_A": 1.69, "neighbours_A": {"Rh": [2.41, 2.42, 2.45, 2.47, 2.6, 2.61, 2.66, 2.79], "Ru": [2.89]}, "next_atom_beyond_those_A": 3.12, "Voronoi_volume_A3": 13.6, "Bader_charge_e": -0.01}, "top_over_the_lowest_form_eV": {"r²SCAN": 1.32}}, {"hop": 5, "between_forms": ["A", "D"], "atoms_that_move_A": [["Ru", 2.2], ["Rh", 2.05]], "Ru_at_the_top": {"height_A": 0.69, "neighbours_A": {"Rh": [2.25, 2.33, 2.33, 2.44, 2.54, 2.77]}, "next_atom_beyond_those_A": 3.05, "Voronoi_volume_A3": 14.1, "Bader_charge_e": 0.3}, "top_over_its_two_ends_eV": {"r²SCAN": [1.35, 1.18]}, "top_over_the_lowest_form_eV": {"r²SCAN": 1.35}}], "lowest_route_along_[1-10]": {"hops_in_a_repeat": 2, "repeat_A": {"[1-10]": 2.69, "[11-4]": 0.0}, "highest_hop": 2, "migration_barrier_eV": {"r²SCAN": 1.01, "PBEsol": 1.04, "RPBE": 0.91}}, "lowest_route_along_[11-4]": {"hops_in_a_repeat": 6, "repeat_A": {"[1-10]": 2.69, "[11-4]": 8.06}, "highest_hop": 5, "migration_barrier_eV": {"r²SCAN": 1.35, "PBEsol": 1.42, "RPBE": 1.25}}}], "result": {"in the perfect crystal": {"carried_in_r²SCAN_by": "Ru in place of Rh, with one Rh vacancy", "activation_energy_eV": {"r²SCAN": 3.91, "PBEsol": 4.44, "RPBE": 3.76}}, "along [1-10]": {"carried_in_r²SCAN_by": "Ru in place of Rh, with one Rh vacancy", "activation_energy_eV": {"r²SCAN": 2.45, "PBEsol": 2.63, "RPBE": 2.26}}, "along [11-4]": {"carried_in_r²SCAN_by": "Ru in place of Rh, with one Rh vacancy", "activation_energy_eV": {"r²SCAN": 2.45, "PBEsol": 2.63, "RPBE": 2.27}}, "segregation_energy_eV_negative_if_bound": {"r²SCAN": -0.05, "PBEsol": -0.05, "RPBE": -0.04}, "easiest_top_over_the_lowest_state_in_the_perfect_crystal_eV": {"r²SCAN": 2.4, "PBEsol": 2.58, "RPBE": 2.22}, "easiest_direction_less_the_perfect_crystal_eV": {"r²SCAN": -1.47, "PBEsol": -1.81, "RPBE": -1.5}, "agreement": "The methods agree on the sign. In r²SCAN, PBEsol and RPBE the activation energy is lower along the boundary. They span 0.34 eV, or 19% of the largest.", "with_the_segregation_energy_counted": {"about": "That difference plus the segregation energy is the change in the activation energy of the flux of Ru, while it's dilute and in equilibrium with the perfect crystal. A strongly bound one soon fills its sites, and then gains less.", "easiest_direction_less_the_perfect_crystal_eV": {"r²SCAN": -1.52, "PBEsol": -1.86, "RPBE": -1.54}, "agreement": "The methods agree on the sign. In r²SCAN, PBEsol and RPBE that flux has a lower activation energy along the boundary. They span 0.34 eV, or 18% of the largest."}, "log10_rates": {"about": "The common logarithm of (kT/h) exp(−E/kT), per second, with that activation energy as E. The prefactor is assumed, and entropies and correlation are left out, so it may be off by a few powers of ten.", "at_100_C": {"easiest direction": {"r²SCAN": -20.2, "PBEsol": -22.6, "RPBE": -17.6, "spread": 5.0}, "perfect crystal": {"r²SCAN": -39.9, "PBEsol": -47.1, "RPBE": -37.9, "spread": 9.2}}, "at_400_C": {"easiest direction": {"r²SCAN": -5.2, "PBEsol": -6.5, "RPBE": -3.8, "spread": 2.7}, "perfect crystal": {"r²SCAN": -16.1, "PBEsol": -20.1, "RPBE": -15.0, "spread": 5.1}}}}, "structures": {"of": "Ru in place of Rh, with one Rh vacancy, at the boundary, relaxed in r²SCAN", "cell_A": [[5.3749, 8.0623, 0.0], [-5.3749, 8.0623, 0.0], [0.0, 0.0, 24.6096]], "boundary_at_z_A": 12.3, "symbols": "Rh Rh Rh Rh Rh Rh Rh Rh Rh Rh Rh Rh Rh Rh Rh Rh Rh Rh Rh Rh Rh Rh Rh Rh Rh Rh Rh Rh Rh Rh Rh Rh Rh Rh Rh Rh Rh Rh Rh Rh Rh Rh Rh Rh Rh Rh Rh Rh Rh Rh Rh Rh Rh Rh Rh Rh Rh Rh Rh Rh Rh Rh Rh Rh Rh Rh Rh Rh Rh Rh Rh Rh Rh Rh Rh Rh Rh Rh Rh Rh Rh Rh Rh Rh Rh Rh Rh Rh Rh Rh Rh Rh Rh Rh Rh Rh Rh Rh Rh Rh Rh Rh Rh Rh Rh Rh Rh Rh Rh Rh Rh Rh Rh Rh Rh Rh Rh Rh Rh Rh Rh Rh Rh Rh Rh Rh Rh Rh Rh Rh Rh Rh Rh Rh Rh Rh Rh Rh Rh Rh Rh Rh Rh Rh Rh Rh Rh Rh Rh Rh Ru", "lowest_form_A": [[-2.02, 10.11, 0.55], [-0.67, 12.27, 1.1], [-2.02, 14.61, 1.68], [-0.67, 10.58, 22.92], [-2.02, 8.24, 23.51], [-0.67, 14.14, 24.06], [0.67, 2.05, 0.55], [2.02, 4.21, 1.1], [0.67, 6.54, 1.68], [2.02, 2.51, 22.92], [0.67, 0.18, 23.51], [2.02, 6.08, 24.06], [0.67, 10.11, 0.55], [2.02, 12.27, 1.1], [0.67, 14.61, 1.68], [2.02, 10.58, 22.92], [0.67, 8.24, 23.51], [2.02, 14.14, 24.06], [3.36, 10.11, 0.55], [4.7, 12.27, 1.1], [3.36, 14.61, 1.68], [4.7, 10.58, 22.92], [3.36, 8.24, 23.51], [4.7, 14.14, 24.06], [-0.67, 8.74, 2.37], [-2.02, 10.99, 3.02], [-0.67, 13.24, 3.62], [-2.02, 15.46, 4.25], [-0.67, 9.64, 4.92], [-2.02, 11.9, 5.53], [-0.67, 14.13, 6.16], [-2.02, 8.29, 6.8], [-0.67, 10.54, 7.43], [-2.01, 12.79, 8.08], [-0.67, 15.02, 8.72], [-2.02, 9.21, 9.34], [-0.68, 11.45, 9.97], [-2.02, 13.66, 10.63], [-0.67, 16.0, 11.25], [-0.67, 14.06, 12.85], [-2.04, 11.9, 13.36], [-0.68, 9.54, 13.96], [-2.02, 15.43, 14.64], [-0.68, 13.19, 15.31], [-2.03, 10.95, 15.89], [-0.67, 8.72, 16.53], [-2.02, 14.54, 17.2], [-0.68, 12.28, 17.81], [-2.02, 10.07, 18.44], [-0.68, 15.9, 19.07], [-2.02, 13.65, 19.7], [-0.68, 11.41, 20.36], [-2.02, 9.19, 20.99], [-0.67, 15.01, 21.59], [-2.02, 12.76, 22.24], [2.01, 0.67, 2.37], [0.67, 2.93, 3.02], [2.02, 5.17, 3.62], [0.67, 7.4, 4.25], [2.01, 1.58, 4.92], [0.67, 3.84, 5.53], [2.02, 6.07, 6.16], [0.67, 0.23, 6.82], [2.02, 2.49, 7.43], [0.67, 4.73, 8.06], [2.02, 6.96, 8.71], [0.67, 1.15, 9.34], [2.02, 3.4, 9.98], [0.68, 5.58, 10.6], [2.02, 7.9, 11.25], [0.67, 2.1, 11.85], [1.94, 5.92, 12.84], [2.01, 1.5, 13.96], [0.67, 7.36, 14.65], [2.0, 5.12, 15.29], [0.67, 2.89, 15.85], [2.02, 0.66, 16.52], [0.67, 6.48, 17.2], [2.01, 4.22, 17.8], [0.67, 2.0, 18.44], [2.02, 7.85, 19.08], [0.67, 5.58, 19.69], [2.01, 3.35, 20.36], [0.67, 1.13, 20.98], [2.01, 6.94, 21.59], [0.67, 4.69, 22.24], [2.01, 8.74, 2.37], [0.67, 10.99, 3.02], [2.01, 13.24, 3.62], [0.67, 15.47, 4.26], [2.01, 9.64, 4.91], [0.67, 11.9, 5.53], [2.02, 14.13, 6.16], [0.67, 8.29, 6.8], [2.01, 10.54, 7.42], [0.67, 12.8, 8.07], [2.01, 15.03, 8.72], [0.68, 9.18, 9.33], [2.01, 11.46, 9.95], [0.67, 13.65, 10.62], [2.01, 16.03, 11.29], [0.66, 10.07, 11.76], [2.01, 14.06, 12.84], [0.67, 11.91, 13.41], [2.01, 9.55, 13.97], [0.67, 15.44, 14.66], [2.02, 13.19, 15.31], [0.67, 10.94, 15.91], [2.01, 8.72, 16.54], [0.67, 14.54, 17.19], [2.02, 12.28, 17.81], [0.67, 10.07, 18.45], [2.02, 15.9, 19.07], [0.67, 13.65, 19.7], [2.01, 11.41, 20.36], [0.67, 9.19, 20.99], [2.01, 15.01, 21.59], [0.67, 12.76, 22.24], [4.7, 8.74, 2.37], [3.36, 10.99, 3.02], [4.7, 13.24, 3.62], [3.36, 15.46, 4.25], [4.7, 9.65, 4.92], [3.36, 11.9, 5.53], [4.7, 14.13, 6.16], [3.36, 8.29, 6.8], [4.7, 10.55, 7.42], [3.36, 12.8, 8.07], [4.7, 15.02, 8.71], [3.36, 9.2, 9.31], [4.7, 11.47, 9.96], [3.36, 13.66, 10.63], [4.69, 15.98, 11.28], [3.36, 10.08, 11.76], [4.77, 13.98, 12.84], [3.38, 11.91, 13.41], [4.7, 9.57, 13.97], [3.36, 15.42, 14.64], [4.72, 13.18, 15.3], [3.37, 10.94, 15.9], [4.7, 8.72, 16.53], [3.36, 14.54, 17.2], [4.71, 12.28, 17.8], [3.36, 10.07, 18.44], [4.7, 15.91, 19.08], [3.36, 13.65, 19.7], [4.7, 11.41, 20.36], [3.36, 9.19, 20.99], [4.7, 15.01, 21.59], [3.36, 12.76, 22.24], [-2.02, 10.06, 11.77]], "top_of_the_easiest_route_A": [[-2.02, 10.11, 0.55], [-0.67, 12.27, 1.1], [-2.02, 14.61, 1.68], [-0.67, 10.58, 22.92], [-2.02, 8.24, 23.51], [-0.67, 14.14, 24.06], [0.67, 2.05, 0.55], [2.02, 4.21, 1.1], [0.67, 6.54, 1.68], [2.02, 2.51, 22.92], [0.67, 0.18, 23.51], [2.02, 6.08, 24.06], [0.67, 10.11, 0.55], [2.02, 12.27, 1.1], [0.67, 14.61, 1.68], [2.02, 10.58, 22.92], [0.67, 8.24, 23.51], [2.02, 14.14, 24.06], [3.36, 10.11, 0.55], [4.7, 12.27, 1.1], [3.36, 14.61, 1.68], [4.7, 10.58, 22.92], [3.36, 8.24, 23.51], [4.7, 14.14, 24.06], [-0.67, 8.72, 2.37], [-2.01, 10.97, 3.02], [-0.66, 13.21, 3.62], [-2.01, 15.43, 4.26], [-0.66, 9.6, 4.91], [-2.0, 11.85, 5.53], [-0.66, 14.08, 6.17], [-2.0, 8.23, 6.81], [-0.66, 10.48, 7.42], [-2.0, 12.72, 8.07], [-0.64, 14.95, 8.71], [-2.01, 9.11, 9.38], [-0.66, 11.37, 10.01], [-2.0, 13.58, 10.59], [-0.63, 15.91, 11.2], [-0.72, 14.06, 12.84], [-2.01, 11.62, 12.46], [-0.74, 9.74, 13.99], [-2.04, 15.5, 14.64], [-0.7, 13.26, 15.28], [-2.04, 11.06, 15.91], [-0.68, 8.8, 16.5], [-2.03, 14.59, 17.18], [-0.69, 12.35, 17.81], [-2.03, 10.12, 18.44], [-0.69, 15.96, 19.08], [-2.03, 13.7, 19.69], [-0.68, 11.45, 20.36], [-2.02, 9.22, 20.97], [-0.68, 15.03, 21.59], [-2.02, 12.77, 22.24], [2.02, 0.66, 2.38], [0.68, 2.9, 3.02], [2.02, 5.14, 3.62], [0.68, 7.36, 4.25], [2.03, 1.54, 4.92], [0.69, 3.79, 5.53], [2.03, 6.01, 6.16], [0.7, 0.17, 6.81], [2.05, 2.41, 7.43], [0.7, 4.63, 8.09], [2.03, 6.88, 8.7], [0.73, 1.06, 9.33], [2.06, 3.27, 10.01], [0.69, 5.43, 10.66], [2.06, 7.83, 11.22], [0.73, 1.86, 11.79], [2.08, 5.94, 12.85], [0.65, 3.87, 13.37], [1.96, 1.67, 14.08], [0.66, 7.45, 14.62], [2.0, 5.19, 15.3], [0.63, 2.99, 15.94], [1.99, 0.73, 16.54], [0.65, 6.54, 17.18], [2.0, 4.28, 17.82], [0.65, 2.06, 18.45], [2.0, 7.9, 19.07], [0.66, 5.64, 19.7], [2.0, 3.39, 20.36], [0.66, 1.16, 20.99], [2.01, 6.97, 21.59], [0.66, 4.71, 22.24], [2.02, 8.72, 2.37], [0.68, 10.97, 3.02], [2.02, 13.21, 3.64], [0.68, 15.42, 4.26], [2.02, 9.6, 4.91], [0.68, 11.85, 5.54], [2.03, 14.06, 6.18], [0.68, 8.23, 6.79], [2.04, 10.49, 7.41], [0.69, 12.71, 8.1], [2.04, 14.94, 8.76], [0.69, 9.14, 9.29], [2.02, 11.37, 9.96], [0.68, 13.58, 10.64], [0.62, 9.95, 11.78], [2.0, 14.28, 12.72], [0.65, 11.98, 13.32], [1.98, 9.66, 14.0], [0.64, 15.53, 14.62], [1.99, 13.29, 15.23], [0.65, 11.04, 15.89], [2.0, 8.79, 16.52], [0.65, 14.61, 17.17], [2.0, 12.36, 17.79], [0.66, 10.12, 18.43], [2.0, 15.95, 19.06], [0.66, 13.7, 19.69], [2.0, 11.45, 20.35], [0.66, 9.22, 20.98], [2.01, 15.03, 21.59], [0.67, 12.77, 22.24], [4.71, 8.72, 2.37], [3.36, 10.97, 3.02], [4.71, 13.2, 3.61], [3.37, 15.42, 4.26], [4.72, 9.6, 4.91], [3.38, 11.84, 5.54], [4.72, 14.06, 6.16], [3.38, 8.23, 6.8], [4.73, 10.48, 7.42], [3.38, 12.71, 8.08], [4.71, 14.92, 8.65], [3.39, 9.12, 9.32], [4.72, 11.35, 9.98], [3.39, 13.55, 10.64], [4.83, 15.79, 11.05], [3.34, 9.99, 11.78], [4.71, 14.1, 12.85], [3.32, 12.0, 13.32], [4.67, 9.67, 14.01], [3.34, 15.57, 14.56], [4.67, 13.27, 15.29], [3.33, 11.03, 15.9], [4.67, 8.79, 16.53], [3.34, 14.62, 17.16], [4.67, 12.36, 17.82], [3.34, 10.12, 18.44], [4.7, 15.96, 19.06], [3.34, 13.7, 19.69], [4.69, 11.45, 20.36], [3.35, 9.22, 20.98], [4.69, 15.04, 21.59], [3.35, 12.78, 22.23], [-2.27, 9.06, 11.99]]}, "notes_on_the_results": {"doubts": ["For Ru in place of Rh, with one Rh vacancy, in the perfect crystal: the final single point at its highest point in any direction is magnetic, which lowers it by 0.15 eV in r²SCAN, and it wasn't relaxed in that state."]}, "run_times": ["search for forms and paths on the learned potential PET-MAD, 17 runs (107 to 153 atoms): 2 to 3,655 s each on 8 vCPUs (AMD EPYC, Intel Xeon).", "search for forms and paths on the learned potential PET-MAD, 2 runs (151 to 153 atoms): 957 to 2,794 s each on 16 vCPUs (AMD EPYC, Intel Xeon).", "force constants on the learned potential PET-MAD, from which DFT's optimiser starts, 20 runs (151 to 153 atoms): 39 to 193 s each on 8 vCPUs (AMD EPYC, Intel Xeon).", "r²SCAN relaxations of forms, paths and saddles in the DFT code, 22 runs (151 to 153 atoms): 12 to 86 s each on one H100.", "r²SCAN single point, with a search for lower electronic states, in the DFT code, 21 runs (151 to 153 atoms): 56 to 96 s each on one H100.", "PBEsol stresses of the perfect crystal, for its lattice, in the DFT code (1 atoms): 6 s on 16 vCPUs (AMD EPYC).", "PBEsol single point, with a search for lower electronic states, in the DFT code, 12 runs (151 to 153 atoms): 25 to 50 s each on one H100.", "RPBE stresses of the perfect crystal, for its lattice, in the DFT code (1 atoms): 5 s on 16 vCPUs (AMD EPYC).", "RPBE single point, with a search for lower electronic states, in the DFT code, 12 runs (151 to 153 atoms): 26 to 40 s each on one H100.", "r²SCAN single point, with a search for lower electronic states, in the DFT code, 2 runs (108 to 152 atoms): 39 to 58 s each on one H200.", "PBEsol single point, with a search for lower electronic states, in the DFT code (152 atoms): 22 s on one H200.", "RPBE single point, with a search for lower electronic states, in the DFT code (152 atoms): 24 s on one H200.", "r²SCAN relaxations of forms, paths and saddles in the DFT code, 6 runs (107 to 108 atoms): 170 to 867 s each on 8 vCPUs (AMD EPYC, Intel Xeon).", "r²SCAN single point, with a search for lower electronic states, in the DFT code, 6 runs (107 to 108 atoms): 379 to 573 s each on 16 vCPUs (AMD EPYC, Intel Xeon).", "PBEsol single point, with a search for lower electronic states, in the DFT code, 5 runs (107 to 108 atoms): 139 to 651 s each on 8 vCPUs (AMD EPYC, Intel Xeon).", "RPBE single point, with a search for lower electronic states, in the DFT code, 5 runs (107 to 108 atoms): 259 to 715 s each on 8 vCPUs (AMD EPYC, Intel Xeon)."]}